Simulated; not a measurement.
{"material": "P4/nmm HfSiS(001) on I-42m Cu₂HgGeS₄(001)", "family": "metals on semiconductors and insulators", "design": {"substrate": "Cu2HgGeS4", "film": "HfSiS", "fit": 1}, "method": "One abrupt interface between two stoichiometric slabs in vacuum, at 0 K, with the film strained to the substrate. Indices are on the axes of each space group's standard setting. Each crystal was relaxed beforehand in r²SCAN+rVV10 in VASP. The learned potential PET-MAD ranked its faces and endings, and with D3 chose the arrangement, and but for magnetic metals and some other magnets set the film's thinning and inner displacements and each slab's far face, which DFT holds as they are. r²SCAN+rVV10 in our DFT code (PAW, 480 eV, dipole correction) relaxed up to 6 Å on each side of the interface, and the same atoms of each slab alone, for up to three pairs of endings. The values are those of the pair with the highest work of separation less the cost of its two cuts, which is the potential's less what the bare slabs gain in DFT. Band edges are those of the unstrained bulk crystals in HSE06, plus any spin–orbit shift from r²SCAN in VASP, lined up by the atoms' potentials in each slab's middle, and followed to the interface along any field there.", "check_against_measurements": {"summary": "The barriers were compared with published measurements on 249 pairs, whatever face was measured and with a pair's two barriers related by its measured gap, and were 0.45 eV off for electrons and 0.53 for holes (root mean square), with the largest misses on wide gaps. Their differences between two substrates under one metal beat predicting none, though for electrons only narrowly without the gaps of over 5 eV, but those between two metals on one substrate didn't: they were 0.44 eV off against 0.38, though 70% of those measured at 0.2 eV or more had the right sign. The works were compared with those of 62 pairs, mostly from liquid drops on ceramics or glass and then raised by 28% (the median by which the solid metals' calculated surface energies exceed their liquids' measured surface tensions), and were 0.76 J/m² too high on average, most of all on nitrides, SiC and diamond, and their differences were worse than predicting none (1.04 against 0.54 J/m²). The dipole is unchecked. Where two metals' barriers were calculated to differ by 0.65 eV or more, the measured difference was typically a third of that, so a ranking of metals is the calculation's, and may not hold in real contacts. The 25 electron barriers that were calculated at 0.6 eV or less, with 1.5 eV or more for holes, were 0.5 eV too low on average. About a fifth of the library was added after this comparison: most of its magnets, ordered alloys and semimetals, every crystal of over 24 atoms, and those with Pr, Nd or a noble gas. Eleven electron barriers with those metals, seven of them Cr's, were then 0.77 eV off, or 0.43 without Cr on BN, which was 2.2 eV too low. Three more were stopped unfinished.", "properties": {"electron barrier": {"bar": "missed, with an error in a change of substrate of 0.63 eV, against a bar of 0.40 and 1.31 for predicting no change", "least_change_taken_as_resolved": "0.65 eV"}, "hole barrier": {"bar": "missed, with an error in a change of substrate of 0.80 eV, against a bar of 0.40 and 1.71 for predicting no change", "least_change_taken_as_resolved": "0.8 eV"}}, "failed": {"a barrier's change between two metals on one substrate": "an error of 0.44 eV, against a bar of 0.40 and 0.38 for predicting no change", "work of separation": "an error in a change of 1.04 J/m², against a bar of 0.45 and 0.54 for predicting no change"}}, "warnings": ["Spin–orbit coupling may close or invert Cu₂HgGeS₄'s gap, which these edges don't allow for, so they may be out by a few tenths of an eV.", "Nothing tests how far the two crystals would react in time, or whether this interface could be grown. Other faces, endings or oxygen contents can give very different values."], "caution": "Some of these results are doubtful; see the notes after them.", "substrate": {"formula": "Cu2HgGeS4", "space_group": "I-42m", "lattice_lengths_A": [5.491, 5.491, 10.44], "face": "(001)", "cells_in_the_ending": 1, "outer_planes_before_relaxing": "Cu, S₂ at 1.2 Å, HgGe at 2.6 Å (the cut goes through a plane of Cu₂, and leaves it partly filled, with Cu)", "on_the_relaxed_bare_face": "each element's outermost atom lies at a depth of 0.0 Å for Cu, 0.1 Å for S, 1.5 Å for Hg and 1.6 Å for Ge", "hse06_gap_eV": 1.08, "r2scan_rvv10_gap_without_spin_orbit_coupling_eV": 0.31, "spin_orbit_coupling_included": true, "bare_ionisation_energy_eV": 5.5, "bare_electron_affinity_eV": 4.41}, "film": {"formula": "HfSiS", "space_group": "P4/nmm", "lattice_lengths_A": [3.515, 3.515, 7.999], "face": "(001)", "cells_in_the_ending": 1, "outer_planes_before_relaxing": "S, Hf at 0.9 Å", "on_the_relaxed_bare_face": "each element's outermost atom lies at a depth of 0.0 Å for S, 1.0 Å for Hf and 3.2 Å for Si", "note": "The lattice lengths are the unstrained crystal's, and the bare levels the strained film's.", "bare_work_function_eV": 4.74}, "fit": "5 cells of HfSiS(001) on 2 of Cu₂HgGeS₄(001), with [2-10] along [110], in 60.3 Å² and 140 atoms; the film is strained by −1.2% and −1.2% in the plane and +1.3% along its normal", "values": {"electron_barrier_eV": 0.6, "hole_barrier_eV": 0.48, "work_of_separation_J_per_m2": 0.38, "shortest_distance_across_A": 2.33, "interface_dipole_eV": -0.28}, "standard_errors": {"electron_barrier_eV": 0.2, "hole_barrier_eV": 0.2, "interface_dipole_eV": 0.2}, "definitions": {"electron_barrier_eV": "The substrate's conduction edge less the Fermi level.", "hole_barrier_eV": "The Fermi level less the substrate's valence edge.", "work_of_separation_J_per_m2": "The energy to part the interface into two relaxed slabs, with the film still strained.", "shortest_distance_across_A": "The shortest distance between an atom of the substrate and one of the film.", "interface_dipole_eV": "How far joining raises the film's levels against the substrate's, from where a common vacuum level puts them.", "standard_errors": "Rough allowances for tied endings, a field in a slab, charge in r²SCAN's bands or a semimetal's gap on the k-mesh. They aren't statistical, and leave out the method's own error."}, "search": ["the learned potential PET-MAD, with D3's dispersion, relaxed 32 placings, and has a work of separation of 0.40 J/m² for this one", "Cu₂HgGeS₄ ends, before relaxing and in one cell of its face, in Cu, S₂ at 1.2 Å, HgGe at 2.6 Å (the cut goes through a plane of Cu₂, and leaves it partly filled, with Cu)", "HfSiS ends, before relaxing and in one cell of its face, in S, Hf at 0.9 Å"], "other_endings": [], "bonding": "shortest distance across 2.33 Å (S–Cu, the film's atom first); contacts within 1.17 times their covalent radii and 0.7 Å of both atoms' shortest: S–Cu 3.3 per nm² at 2.33 Å", "structure": {"cell_A": [[5.491, 5.491, 0.0], [-5.491, 5.491, 0.0], [0.0, 0.0, 56.0]], "symbols": "Cu S S Hg Ge S S Cu Cu S S Hg Ge S S Cu Cu S S Hg Ge S S Cu Cu S S Hg Ge S S Cu Cu S S Hg Ge S S Cu Cu S S Hg Ge S S Cu Cu S S Hg Ge S S Cu Cu S S Hg Ge S S Cu Cu S S Hg Ge S S Cu Cu S S Hg Ge S S Cu S Hf Si Si Hf S S Hf Si Si Hf S S Hf Si Si Hf S S Hf Si Si Hf S S Hf Si Si Hf S S Hf Si Si Hf S S Hf Si Si Hf S S Hf Si Si Hf S S Hf Si Si Hf S S Hf Si Si Hf S", "substrate_atoms": 80, "positions_from_the_learned_potential_A": [[0.0, 8.25, 7.45], [-1.65, 6.93, 7.59], [1.67, 4.07, 7.59], [5.49, 5.49, 8.92], [2.75, 2.75, 9.05], [1.49, 1.5, 10.44], [-1.49, 9.48, 10.44], [-2.74, 5.49, 11.62], [0.0, 2.74, 11.63], [1.24, 4.26, 12.82], [-1.24, 6.73, 12.82], [2.75, 2.75, 14.23], [0.0, 0.0, 14.23], [4.26, 4.26, 15.65], [1.24, 1.24, 15.65], [0.0, 2.75, 16.84], [-2.75, 5.49, 16.84], [-1.51, 7.0, 18.04], [1.51, 3.98, 18.04], [0.0, 0.0, 19.45], [2.75, 2.75, 19.45], [1.51, 1.51, 20.87], [3.98, 3.98, 20.87], [-2.75, 5.49, 22.06], [0.0, 2.75, 22.06], [1.24, 4.26, 23.26], [-1.24, 6.73, 23.26], [-2.75, 8.24, 24.67], [0.0, 0.0, 24.67], [-1.24, 9.75, 26.09], [1.24, 1.24, 26.09], [0.0, 2.74, 27.28], [-2.72, 5.53, 27.29], [-1.47, 7.01, 28.5], [1.47, 3.98, 28.5], [5.48, 5.49, 29.95], [2.74, 2.74, 29.89], [-3.83, 6.86, 31.29], [3.83, 4.11, 31.3], [-0.13, 2.42, 32.02], [0.0, 2.76, 7.45], [3.84, 6.93, 7.59], [-3.82, 4.07, 7.59], [-0.0, 5.49, 8.92], [-2.75, 2.75, 9.05], [1.49, 6.99, 10.44], [-1.49, 3.99, 10.44], [2.75, 5.49, 11.62], [0.0, 8.23, 11.63], [-4.26, 4.26, 12.82], [4.26, 6.73, 12.82], [-2.75, 2.75, 14.23], [0.0, 5.49, 14.23], [-1.24, 4.26, 15.65], [1.24, 6.73, 15.65], [0.0, 8.24, 16.84], [2.75, 5.49, 16.84], [-1.51, 1.51, 18.04], [-3.98, 3.98, 18.04], [0.0, 5.49, 19.45], [-2.75, 2.75, 19.45], [1.51, 7.0, 20.87], [-1.51, 3.98, 20.87], [2.75, 5.49, 22.06], [-0.0, 8.24, 22.06], [1.24, 9.75, 23.26], [4.26, 6.73, 23.26], [2.75, 8.24, 24.67], [0.0, 5.49, 24.67], [-1.24, 4.26, 26.09], [1.24, 6.73, 26.09], [-0.0, 8.24, 27.28], [2.71, 5.45, 27.29], [3.98, 6.96, 28.42], [-3.99, 4.02, 28.42], [-0.01, 5.49, 30.05], [2.74, 8.24, 29.78], [1.56, 7.05, 31.25], [-1.55, 3.92, 31.26], [0.13, 8.54, 32.02], [-3.86, 6.01, 48.55], [-2.76, 8.21, 47.55], [-2.21, 6.56, 45.42], [1.08, 2.16, 45.42], [-3.86, 6.01, 43.29], [-2.76, 8.21, 42.37], [-3.86, 6.01, 40.41], [-2.76, 8.21, 39.5], [-2.22, 6.56, 37.37], [1.08, 2.17, 37.36], [-3.84, 6.02, 35.23], [-2.76, 8.21, 34.28], [0.53, 3.81, 48.55], [1.63, 6.01, 47.55], [2.18, 4.36, 45.42], [-0.02, 5.46, 45.42], [0.53, 3.81, 43.29], [1.63, 6.01, 42.37], [0.53, 3.81, 40.41], [1.63, 6.01, 39.5], [2.18, 4.36, 37.37], [-0.02, 5.46, 37.38], [0.54, 3.83, 35.25], [1.63, 5.99, 34.28], [3.83, 4.91, 48.55], [-0.57, 1.62, 47.55], [-0.02, 10.95, 45.42], [3.28, 6.56, 45.42], [3.83, 4.91, 43.29], [-0.57, 1.62, 42.37], [3.83, 4.91, 40.41], [-0.57, 1.62, 39.5], [-0.02, 10.95, 37.35], [3.28, 6.56, 37.36], [3.81, 4.91, 35.23], [-0.56, 1.64, 34.18], [2.73, 8.21, 48.55], [-1.66, 4.91, 47.55], [-1.11, 3.26, 45.42], [-3.31, 4.36, 45.42], [2.73, 8.21, 43.29], [-1.66, 4.91, 42.37], [2.73, 8.21, 40.41], [-1.66, 4.91, 39.5], [-1.12, 3.26, 37.36], [-3.32, 4.37, 37.36], [2.73, 8.21, 35.24], [-1.66, 4.94, 34.28], [-0.57, 7.11, 48.55], [0.53, 9.3, 47.55], [1.08, 7.66, 45.42], [-1.11, 8.75, 45.42], [-0.57, 7.11, 43.29], [0.53, 9.3, 42.37], [-0.57, 7.11, 40.41], [0.53, 9.3, 39.5], [1.08, 7.66, 37.36], [-1.12, 8.76, 37.36], [-0.57, 7.1, 35.26], [0.53, 9.29, 34.19]], "relaxed_positions_A": [[0.0, 8.25, 7.45], [-1.65, 6.93, 7.59], [1.67, 4.07, 7.59], [5.49, 5.49, 8.92], [2.75, 2.75, 9.05], [1.49, 1.5, 10.44], [-1.49, 9.48, 10.44], [-2.74, 5.49, 11.62], [0.0, 2.74, 11.63], [1.24, 4.26, 12.82], [-1.24, 6.73, 12.82], [2.75, 2.75, 14.23], [0.0, 0.0, 14.23], [4.26, 4.26, 15.65], [1.24, 1.24, 15.65], [0.0, 2.75, 16.84], [-2.75, 5.49, 16.84], [-1.51, 7.0, 18.04], [1.51, 3.98, 18.04], [0.0, 0.0, 19.45], [2.75, 2.75, 19.45], [1.51, 1.51, 20.87], [3.98, 3.98, 20.87], [-2.75, 5.49, 22.06], [0.0, 2.75, 22.06], [1.24, 4.26, 23.26], [-1.24, 6.73, 23.26], [-2.75, 8.24, 24.67], [0.0, 0.0, 24.67], [-1.24, 9.75, 26.09], [1.24, 1.24, 26.09], [-0.01, 2.73, 27.28], [-2.71, 5.53, 27.29], [-1.46, 7.01, 28.5], [1.46, 3.97, 28.5], [5.48, 5.49, 29.95], [2.74, 2.74, 29.88], [-3.83, 6.87, 31.3], [3.82, 4.1, 31.31], [-0.17, 2.37, 32.01], [0.0, 2.76, 7.45], [3.84, 6.93, 7.59], [-3.82, 4.07, 7.59], [-0.0, 5.49, 8.92], [-2.75, 2.75, 9.05], [1.49, 6.99, 10.44], [-1.49, 3.99, 10.44], [2.75, 5.49, 11.62], [0.0, 8.23, 11.63], [-4.26, 4.26, 12.82], [4.26, 6.73, 12.82], [-2.75, 2.75, 14.23], [0.0, 5.49, 14.23], [-1.24, 4.26, 15.65], [1.24, 6.73, 15.65], [0.0, 8.24, 16.84], [2.75, 5.49, 16.84], [-1.51, 1.51, 18.04], [-3.98, 3.98, 18.04], [0.0, 5.49, 19.45], [-2.75, 2.75, 19.45], [1.51, 7.0, 20.87], [-1.51, 3.98, 20.87], [2.75, 5.49, 22.06], [0.0, 8.24, 22.06], [1.24, 9.75, 23.26], [4.26, 6.73, 23.26], [2.75, 8.24, 24.67], [0.0, 5.49, 24.67], [-1.24, 4.26, 26.09], [1.24, 6.73, 26.09], [0.01, 8.24, 27.28], [2.7, 5.45, 27.29], [3.98, 6.95, 28.43], [-3.98, 4.03, 28.43], [-0.0, 5.49, 30.05], [2.74, 8.23, 29.78], [1.56, 7.06, 31.26], [-1.56, 3.92, 31.26], [0.17, 8.59, 32.01], [-3.86, 6.02, 48.61], [-2.76, 8.21, 47.61], [-2.21, 6.57, 45.48], [1.08, 2.17, 45.48], [-3.86, 6.02, 43.35], [-2.76, 8.21, 42.44], [-3.86, 6.02, 40.47], [-2.76, 8.21, 39.56], [-2.21, 6.57, 37.41], [1.08, 2.17, 37.4], [-3.84, 6.02, 35.27], [-2.76, 8.21, 34.3], [0.53, 3.82, 48.61], [1.63, 6.02, 47.61], [2.18, 4.37, 45.48], [-0.01, 5.47, 45.48], [0.53, 3.82, 43.35], [1.63, 6.02, 42.44], [0.53, 3.82, 40.47], [1.63, 6.02, 39.56], [2.18, 4.37, 37.41], [-0.02, 5.47, 37.41], [0.54, 3.83, 35.28], [1.63, 6.0, 34.29], [3.83, 4.92, 48.61], [-0.56, 1.62, 47.61], [-0.01, 10.96, 45.48], [3.28, 6.56, 45.48], [3.83, 4.92, 43.35], [-0.56, 1.62, 42.44], [3.83, 4.92, 40.47], [-0.56, 1.62, 39.56], [-0.02, 10.96, 37.39], [3.28, 6.57, 37.4], [3.81, 4.91, 35.27], [-0.57, 1.64, 34.19], [2.73, 8.21, 48.61], [-1.66, 4.92, 47.61], [-1.11, 3.27, 45.48], [-3.31, 4.37, 45.48], [2.73, 8.21, 43.35], [-1.66, 4.92, 42.44], [2.73, 8.21, 40.47], [-1.66, 4.92, 39.56], [-1.12, 3.27, 37.4], [-3.31, 4.37, 37.4], [2.73, 8.21, 35.27], [-1.66, 4.94, 34.3], [-0.56, 7.11, 48.61], [0.53, 9.31, 47.61], [1.08, 7.66, 45.48], [-1.11, 8.76, 45.48], [-0.56, 7.12, 43.35], [0.53, 9.31, 42.44], [-0.56, 7.11, 40.47], [0.53, 9.31, 39.56], [1.08, 7.66, 37.4], [-1.11, 8.76, 37.4], [-0.57, 7.11, 35.28], [0.54, 9.3, 34.2]], "largest_force_eV_per_A": 0.014}, "notes_on_the_results": {"known_limit": "Against measurements of liquid metals on crystals with a gap, this method's works of separation did worse than predicting no change. They are those of ideal, clean faces, and can be many times the measured ones, above all on diamond, SiC and nitrides. Our DFT code often warns that a k-mesh, which is shifted off Γ, lacks the crystal's symmetry. For 107 bulk crystals with that warning, the HSE06 gaps were within 0.1 eV of VASP's. Its effect on the slabs is untested. ", "warnings": ["Cu₂HgGeS₄'s bare levels, and so the dipole, are those of its partly filled plane, and may be far from a real surface's. So may the line-up, where the crystals hardly bond.", "The Fermi level has reached r²SCAN's own valence band, whose carriers hold it back, so the barriers are less sure. The edges are read just behind the relaxed atoms.", "HfSiS has few states at its Fermi level, which its faces, strain or doping can therefore move, and it's calculated without spin–orbit coupling."]}, "run_times": ["structure search with the learned potential PET-MAD and D3 (140 atoms): 191 s on 16 vCPUs (AMD EPYC).", "r²SCAN+rVV10 potentials and edges of a bulk crystal in our DFT code (8 atoms): 6 s on 16 vCPUs (AMD EPYC).", "HSE06 band edges of a bulk crystal in our DFT code (8 atoms): 14 s on 16 vCPUs (AMD EPYC).", "r²SCAN+rVV10 relaxation of a slab in our DFT code, 3 runs (60 to 140 atoms): 32 to 467 s each on 16 vCPUs (AMD EPYC).", "r²SCAN+rVV10 single point of a slab in our DFT code (140 atoms): 396 s on 60 vCPUs (AMD EPYC).", "r²SCAN+rVV10 single point of a slab in our DFT code, 2 runs (60 to 80 atoms): 106 to 286 s each on 16 vCPUs (AMD EPYC)."]}